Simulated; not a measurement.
{"material": "Fm-3m GeTe(111) on P-3m1 GeSb₄Te₇(0001)", "family": "junctions of semiconductors and insulators", "design": {"substrate": "GeSb4Te7", "film": "GeTe Fm-3m", "fit": 1}, "method": "Our DFT code. r²SCAN+rVV10 with PAW at 480 eV and a dipole correction, on two stoichiometric slabs that meet at one interface, in vacuum. A metal's slab is about 12 Å thick, and another's about 18 to 22 Å, or less in the densest crystals. The learned potential PET-MAD, with D3, thins the strained film, relaxes each slab's far face, and searches the placings of a few stored endings. It moves a magnetic metal, and some other magnets, only as a whole, and those thin as a usual metal does. For up to three pairs of endings, DFT then relaxes up to 6 Å on each side of the interface, with the rest of the film rigid, and the same atoms of each slab alone. The values are those of the pair with the highest work of separation less the cost of its two cuts, which is the potential's less what the bare slabs gain in DFT. Band edges are the unstrained bulk crystals' in HSE06, plus spin–orbit shifts from r²SCAN in VASP where an element is as heavy as Cu (in a magnet, only with Se, Br, Te or I). They are lined up by the atoms' potentials in each slab's middle, and followed to the interface along any field there. Where a metal's carriers enter r²SCAN's own bands, they are read just behind the relaxed atoms. The crystals were relaxed once beforehand in VASP's r²SCAN+rVV10, and PET-MAD ranked their faces.", "check_against_measurements": {"summary": "The valence offsets were compared with published measurements on 103 pairs, whatever face was measured, and the conduction offsets on 40, many of them derived from measured gaps. They were 0.91 and 0.93 eV off (root mean square). Half of the valence offsets were within 0.38 eV, but 19 missed by over 1 eV, and the worst by 3.9 eV. Sorted afterwards, those with a face that is said to be made neutral by a partly filled plane, or with a warning of a field, did no better than predicting no change, and those with a gap of over 6 eV were about 1.2 eV off. The work and the dipole are unchecked. About a fifth of the library was added after this comparison: most of its magnets, ordered alloys and semimetals, every crystal of over 24 atoms, and those with Pr, Nd or a noble gas.", "properties": {"valence offset": {"bar": "missed, with a mean error in a change of 0.92 eV, against a bar of 0.35 and 1.76 for predicting no change", "least_change_taken_as_resolved": "0.95 eV"}, "conduction offset": {"bar": "missed, with a mean error in a change of 0.70 eV, against a bar of 0.35 and 1.42 for predicting no change", "least_change_taken_as_resolved": "0.95 eV"}}}, "known_limit": "Our DFT code often warns that a k-mesh, which is shifted off Γ, lacks the crystal's symmetry. For 107 bulk crystals with that warning, the HSE06 gaps were within 0.1 eV of VASP's. Its effect on the slabs is untested.", "no_result": "The band edges of bulk GeSb₄Te₇ couldn't be calculated, so no DFT was run on the interface. The electrons did not reach self-consistency.", "run_times": ["structure search with the learned potential PET-MAD and D3 (52 atoms): 119 s on 16 vCPUs (AMD EPYC).", "r²SCAN+rVV10 potentials and edges of a bulk crystal in our DFT code, 2 runs (2 to 12 atoms): 3 to 17 s each on 16 vCPUs (AMD EPYC).", "HSE06 band edges of a bulk crystal in our DFT code, 2 runs (2 to 12 atoms): 5 to 36 s each on 16 vCPUs (AMD EPYC)."]}